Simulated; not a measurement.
{"formula": "Ca3P4", "space_group": "Fdd2", "property": "effective masses", "method": {"name": "r²SCAN without spin–orbit coupling or phonons, as the bare bands' conductivity masses, averaged over each edge's carriers at 300 K", "program": "The DFT code and BoltzTraP2 26.3.1", "known_error": "In our tests against HSE06 with spin–orbit coupling, r²SCAN's mean masses were 8% off for the electrons of 12 semiconductors and 13% off for the holes of nine, which were mostly too light."}, "notes": ["A carrier's mass is the harmonic mean over directions.", "The distance to the next band is the least at one k-point, among the states within 0.1 eV of the edge.", "Coordinates of k are in the reciprocal axes of the conventional cell."], "structure": {"cell": {"a": 13.7, "b": 16.463, "c": 5.55}, "sites": [["Ca", "8a", 0, 0, 0], ["Ca", "16b", 0, 0.168, 0.481], ["P", "16b", 0.0833, 0.4991, -0.0003], ["P", "16b", 0.088, 0.3283, 0.4908]], "relaxed_in": "r²SCAN", "starting_structure": "a guess, made by putting other elements into another crystal's structure, and relaxing or resizing it with learned potentials"}, "values": {"electron_mass_mₑ": 0.63, "electron_masses_by_direction_mₑ": {"along c": 0.49, "along b": 0.49, "along a": 1.5}, "electron_density_of_states_mass_mₑ": 1.6, "effective_density_of_conduction_states_at_300_K_per_cm3": 5.3e+19, "conduction_bottom_at": "near k = (0.83, 0, 0)", "distance_to_the_next_conduction_band_eV": 0.0, "hole_mass_mₑ": 1.9, "hole_masses_by_direction_mₑ": {"along c": 1.3, "along b": 2.4, "along a": 2.5}, "hole_density_of_states_mass_mₑ": 4.0, "effective_density_of_valence_states_at_300_K_per_cm3": 2e+20, "valence_top_at": "near k = (0, 0, 0.49)", "distance_to_the_next_valence_band_eV": 0.19}, "ground_state": {"method": "r²SCAN", "program": "dft", "energy_above_hull_meV_per_atom": 25, "magnetic_order": "none"}, "notes_on_the_results": {"notes": ["The remaining notes are on the crystal's structure and ground state.", "At its size, the gap in r²SCAN is typically 20 to 40% too narrow, by our tests, and can be under half the real one."]}, "run_times": {"this_property": ["r²SCAN single point with band energies, 2 runs (14 atoms, 32 k-points): 14 s (bands at 2 k-points) and 24 s (bands at 44 k-points) on 4 vCPUs (AMD EPYC).", "r²SCAN single point with band energies, 5 runs (14 atoms, 32 k-points): from 22 s (bands at 255 k-points) to 27 s (bands at 320 k-points) on 16 vCPUs (AMD EPYC), summing to 2.1 min.", "BoltzTraP2, band interpolation and Boltzmann transport (14 atoms, 5 bands, 760 irreducible k-points): 19 s on 4 vCPUs (AMD EPYC).", "Together these used 38 vCPU-minutes."]}}